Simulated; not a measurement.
{"formula": "LaPt4Ga", "space_group": "Cmmm", "property": "plasma frequency and Fermi velocity", "method": {"name": "r²SCAN", "program": "The DFT code and BoltzTraP2 26.3.1", "known_error": "In our tests on 28 metals, its plasma frequencies missed the measured ones by 13% in the median and were mostly too high, most of all in the magnets Fe and FeSn, at 1.7 and 2.6 times the measured."}, "notes": ["BoltzTraP2 interpolated the bands from 5742 irreducible k-points. The sums over the Fermi surface are at 300 K, without spin–orbit coupling. The plasma frequency is Drude's, unscreened. All electrons are taken to have one mean free path λ, which isn't calculated. Correlations that make electrons heavier are left out."], "structure": {"cell": {"a": 5.619, "b": 8.907, "c": 4.408}, "sites": [["La", "2a", 0, 0, 0], ["Pt", "4f", 0.25, 0.25, 0.5], ["Pt", "4i", 0, 0.3377, 0], ["Ga", "2c", 0.5, 0, 0.5]], "relaxed_in": "r²SCAN", "starting_structure": "a guess, made by putting other elements into another crystal's structure, and relaxing or resizing it with learned potentials"}, "values": {"plasma_frequency_eV": 4.24, "rms_fermi_velocity_1e5_m_per_s": 6.8, "resistivity_times_mean_free_path_1e-16_ohm_m2": 19.6, "lowest_plasma_frequency_eV": 4.08, "highest_plasma_frequency_eV": 4.51, "resistivity_times_mean_free_path_along_best_axis_1e-16_ohm_m2": 19.1, "resistivity_times_mean_free_path_along_worst_axis_1e-16_ohm_m2": 20.0}, "ground_state": {"method": "r²SCAN", "program": "dft", "energy_above_hull_meV_per_atom": 0, "magnetic_order": "none"}, "notes_on_the_results": {"notes": ["The plasma frequency is 4.51 eV along b, 4.14 along c and 4.08 along a, with a root mean square of 4.24. On their own k-mesh, these sums have 0.27 states per eV and atom at the Fermi level.", "The resistivity times λ is 19.1 × 10⁻¹⁶ Ω m² along b, 19.7 along c and 20.0 along a, with a harmonic mean of 19.6."]}, "run_times": {"this_property": ["r²SCAN single point with band energies (6 atoms, 420 k-points, bands at 120 k-points): 15 s on 4 vCPUs (AMD EPYC).", "r²SCAN single point with band energies, 12 runs (6 atoms, 420 k-points): from 10 s (bands at 310 k-points) to 20 s (bands at 1,436 k-points) on 16 vCPUs (AMD EPYC), summing to 2.9 min.", "BoltzTraP2, band interpolation and Boltzmann transport, 4 runs (6 atoms, 6 bands): from 8 s (120 irreducible k-points) to 27 s (2,112 irreducible k-points) on 4 vCPUs (Intel Xeon), summing to 53 s.", "BoltzTraP2, band interpolation and Boltzmann transport (6 atoms, 6 bands, 5,742 irreducible k-points): 2.4 min on 32 vCPUs (AMD EPYC).", "Together these used 2.1 vCPU-hours."]}}